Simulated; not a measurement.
{"formula": "MgSb2S4", "space_group": "C2/m", "property": "effective masses", "method": {"name": "r²SCAN+rVV10 without spin–orbit coupling or phonons, as the bare bands' conductivity masses, averaged over each edge's carriers at 300 K", "program": "The DFT code and BoltzTraP2 26.3.1", "known_error": "In our tests against HSE06 with spin–orbit coupling, r²SCAN's mean masses were 8% off for the electrons of 12 semiconductors and 13% off for the holes of nine, which were mostly too light."}, "notes": ["A carrier's mass is the harmonic mean over directions.", "The distance to the next band is the least at one k-point, among the states within 0.1 eV of the edge.", "Spin–orbit coupling on its heavy atoms can change the masses markedly.", "Coordinates of k are in the reciprocal axes of the conventional cell.", "The remaining notes are on the crystal's structure and ground state.", "The gap in r²SCAN+rVV10 is typically 20 to 30% too narrow, by our tests."], "structure": {"cell": {"a": 12.53, "b": 3.787, "c": 8.035, "beta": 108.56}, "sites": [["Mg", "2a", 0, 0, 0], ["Sb", "4i", 0.2471, 0, 0.7596], ["S", "4i", 0.1374, 0, 0.3163], ["S", "4i", 0.377, 0, 0.0636]], "relaxed_in": "r²SCAN+rVV10", "starting_structure": "a guess, made by putting other elements into another crystal's structure, and relaxing or resizing it with learned potentials"}, "values": {"electron_mass_mₑ": 0.37, "electron_masses_by_direction_mₑ": {"along b": 0.2, "at 20° from c": 0.48, "at 20° from the normal to the bc plane": 0.93}, "electron_density_of_states_mass_mₑ": 0.44, "effective_density_of_conduction_states_at_300_K_per_cm3": 7.2e+18, "conduction_bottom_at": "zone-boundary point k = (1, 0, 0)", "distance_to_the_next_conduction_band_eV": 1.11, "hole_mass_mₑ": 0.91, "hole_masses_by_direction_mₑ": {"along c": 0.49, "normal to the bc plane": 1.5, "along b": 1.7}, "hole_density_of_states_mass_mₑ": 1.1, "effective_density_of_valence_states_at_300_K_per_cm3": 2.9e+19, "valence_top_at": "zone-boundary point k = (0, 0, 0.5)", "distance_to_the_next_valence_band_eV": 0.3}, "ground_state": {"method": "r²SCAN+rVV10", "program": "dft", "energy_above_hull_meV_per_atom": 9, "magnetic_order": "none"}, "run_times": {"this_property": ["r²SCAN+rVV10 single point with band energies (7 atoms, 60 k-points, bands at 86 k-points): 9 s on 4 vCPUs (AMD EPYC).", "r²SCAN+rVV10 single point with band energies, 4 runs (7 atoms, 60 k-points): from 6 s (bands at 267 k-points) to 10 s (bands at 293 k-points) on 16 vCPUs (AMD EPYC), summing to 28 s.", "BoltzTraP2, band interpolation and Boltzmann transport (7 atoms, 3 bands, 606 irreducible k-points): 5 s on 4 vCPUs (Intel Xeon).", "Together these used 8.4 vCPU-minutes."]}}